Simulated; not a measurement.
{"formula": "Ba3ScIrO6", "space_group": "R-3c", "property": "orbital make-up of the electronic states", "method": {"name": "r²SCAN, with Löwdin's projections of the states", "program": "our DFT code", "known_error": "In our tests on 61 crystals, our DFT code and VASP agreed within 0.05 eV on a centre and 1 point on a share nine times in ten, but another choice of orbitals often changes a share by 10 to 60% of itself, and typically moves a centre by 0.1 eV, or by 0.3 for an early metal's d and 0.7 for a metal's p."}, "notes": ["Our DFT code projects the states on free atoms' orbitals, made orthogonal by Löwdin's method, and our own script averages over energy, so counts and shares are approximate.", "A shell's centre is the mean energy of the middle 80% of its filled states, over all its element's atoms, and its marks are the means around their 10% and 90% points. Its count includes its share of the bonds, so a formally empty shell has one too.", "What a shell has below the lowest energy that is counted, as in the 2s bands of N, O and F, is left out, so its count can be short.", "Energies are from the valence-band top, and states are counted down to −12 eV, or −17 for Ba 5p. A shell may have gaps between its marks, so its centre is a mean and needn't be a level. Weight in a distant band can pull a mark far out, and the centre too.", "The shares of the highest filled and the lowest empty state are means over any states that are degenerate with them. Those within 0.3 eV can differ, since a flatter band nearby can outweigh that state.", "The rest of the states lies in shells that aren't named, such as most elements' outer s, or in no orbital, as between the atoms. Most metals' empty p shells aren't projected on, so their neighbours' counts and shares take in part of that weight.", "The empty d shell of Ba is projected on for the shares, and not for the counts.", "The d shells of Ba and Sc are wide enough to take in part of the neighbours' states, so their weight in the filled states can be too high.", "These states are calculated without spin–orbit coupling, which would split Ba 5p and Ir 5d.", "The remaining notes are on the crystal's structure and ground state.", "In our tests on compounds of Rh, Ir, Pd, Pt or Au with oxygen or a halogen, the gap in r²SCAN was typically 30 to 50% narrower than HSE06's, which may itself be too wide.", "With spin–orbit coupling a gap in r²SCAN is usually too narrow, so it needn't be nearer the real one than the gap without."], "structure": {"cell": {"a": 10.187, "c": 11.353}, "sites": [["Ba", "18e", 0.3679, 0, 0.25], ["Sc", "6a", 0, 0, 0.25], ["Ir", "6b", 0, 0, 0], ["O", "36f", 0.0181, 0.1633, 0.3789]], "relaxed_in": "r²SCAN", "starting_structure": "a guess, made by putting other elements into another crystal's structure, and relaxing or resizing it with learned potentials"}, "values": {"filled_shells": {"Ba 5p": {"electrons_per_atom": 5.8, "centre_eV": -12.23, "lower_mark_eV": -12.7, "upper_mark_eV": -10.9}, "Sc 3d": {"electrons_per_atom": 1.2, "centre_eV": -3.58, "lower_mark_eV": -5.3, "upper_mark_eV": -1.3}, "Ir 5d": {"electrons_per_atom": 7.1, "centre_eV": -2.43, "lower_mark_eV": -5.3, "upper_mark_eV": -0.2}, "O 2p": {"electrons_per_atom": 5.1, "centre_eV": -3.4, "lower_mark_eV": -5.2, "upper_mark_eV": -1.8}}, "shares_within_0.3_eV_of_the_valence_band_top_percent": {"Ir 5d": 61, "O 2p": 32, "Ba 5d": 3, "Sc 3d": 2, "the rest": 2}, "shares_within_0.3_eV_of_the_conduction_band_bottom_percent": {"Ba 5d": 53, "Sc 3d": 24, "O 2p": 11, "Ir 5d": 6, "the rest": 5}, "shares_of_the_highest_filled_state_percent": {"Ir 5d": 56, "O 2p": 41, "Ba 5d": 2, "the rest": 1}, "shares_of_the_lowest_empty_state_percent": {"Ba 5d": 54, "Sc 3d": 28, "O 2p": 14, "the rest": 4}}, "ground_state": {"method": "r²SCAN", "program": "our DFT code", "energy_above_hull_meV_per_atom": 0, "magnetic_order": "none"}, "notes_on_the_results": {"notes": ["The highest energy at which Ba 5p holds most of the states is −11.71 eV, and the next band begins 5.65 eV above that."]}, "run_times": {"this_property": ["Our DFT code, r²SCAN single point with density of states, 2 runs (22 atoms, 4×4×4 k-mesh, 8×8×8 k-mesh for the density of states): 27 to 31 s each on 16 vCPUs (AMD EPYC).", "Of these, the runs added for the analysis of the shells (methods run: r²SCAN) used 8.3 vCPU-minutes.", "Of these, the runs added for the analysis of the band edges (methods run: r²SCAN) used 7.2 vCPU-minutes.", "A calculation may also rest on runs that weren't added for it."]}}